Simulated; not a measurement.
{"reaction": "NiCp(NO) + HCl → NiCl(NO) + CpH", "what": "Protolysis in the gas: the Cl of HCl takes the place of Cp on Ni, and that leaves with its H.", "abbreviations": {"CpH": "cyclopentadiene, C5H6", "Cp": "cyclopentadienyl, C5H5"}, "about": "One reaction of two uncharged molecules in the gas. The first is a precursor for atomic layer or chemical vapour deposition, a fragment of one or the product of its earlier exchanges, and the other a co-reactant, etchant, by-product or radical that it may meet. Such reactions run where doses overlap, and are only analogues of those on a surface. The reaction was listed by rule, so the same pair may react faster in another way, and its molecules may never have been made. Each is taken as a monomer, though some, such as BH3 and many of Al's, dimerise. Formulas show which atoms are joined, and no multiple bonds.", "method": {"program": "PySCF 2.15.1, in Gaussian basis sets with density fitting. Elements beyond Kr have scalar-relativistic core potentials, and lighter ones no relativity.", "search": "The learned potential OrbMol-v2 searched each molecule's shapes, conformers and spins. It sought the path from random guesses with the bonds half made, and by drawing the free molecules together, and followed each saddle down on both sides. Isomers of one complex are taken to interconvert freely.", "structures": "The lowest few forms of each molecule and the lowest path's saddles were relaxed in ωB97X-D3(BJ), in def2-TZVP with def2-SVP on C and H. So were that path's intermediates, and the reactants' complex and the deepest one where the potential binds them by over 34 kJ/mol, in one whole spin. That functional also gave the harmonic vibrations (by finite differences), the dipoles, the Mayer bond orders and the Hirshfeld charges, whose free atoms are spherical, spin-restricted Hartree–Fock ones.", "energies": "Single points on those structures in def2-TZVPD, with no counterpoise correction. ωB97M-V is the main method, and each molecule has the spin that is lowest in it. Open shells are unrestricted, and so is a singlet saddle, pair's complex or molecule with a partly filled d shell, where ωB97X-D3(BJ) finds that lower. Those states were tested for stability only in that functional, from which the others start. The d⁰ molecules of Cr, Ru and Os were tested too, unless a doubt says otherwise, but are taken as open shells only where all four functionals prefer that by 8 kJ/mol or more, since exact exchange favours it. Other singlet molecules are restricted and untested. r²SCAN has no exact exchange, and usually puts barriers too low. Spin–orbit coupling is left out, but for the levels of free O, OH and halogen atoms, which are from separate first-order PBE0 runs in our DFT code.", "thermal_terms": "Ideal gases at 1 bar, of rigid rotors with unscaled harmonic vibrations, each in one conformer. The entropy of modes under about 100 cm⁻¹ is damped by Grimme's formula. All the methods share these terms.", "rates": "Transition-state theory from the free reactants over each saddle, with Eckart's tunnelling. That is in series with their meeting, as hard spheres 5 Å across, and with the products' parting, by detailed balance with such a meeting (or for a single product, with its falling apart at kT/h). They're forward rates, in the limit of high pressure, with any complex in a steady state. An error of 10 kJ/mol changes one eightfold at 300 °C. The shared entropies' error can be tenfold too, and isn't in the spread."}, "known_errors": ["Against measurements on small molecules, ωB97M-V missed three of our five marks. Its reaction enthalpies are off by 7 kJ/mol on average (8%) in 27 cases with no transition metal, which passed, and by 20 (24%) in 14 with one, which missed. Its 16 rates of abstraction are off threefold on average, which passed. Its 12 other rates are off twentyfold, and their changes between like cases by 106%, which missed. The worst are its only two of transition metals: Ti(NMe2)4 with NH3 is ten million times too slow, for no known reason, and Fe(CO)4 with H2, which changes spin, 20,000 times too fast. Its 20 activation energies are off by 7 kJ/mol (42%), which missed. In that order CCSD(T), which lacks that Ti case, is off by 6%, 16%, elevenfold, eightfold and 21%. Four more cases have no calculated rate. Nearly all the rates are of silanes and germanes, and none is of Mo, W, Ru, Rh or Ir, nor of an exchange between centres, a silylation, an addition to an oxo or a transfer of O.", "In 47 random cases with a rate, most of them small, a separate search from other random starts gave one over ten times higher in 1 (2%), by 300,000 times, and over ten times lower in 2.", "DFT refines only the potential's lowest saddle for a stage, unless that fails. "], "molecules": {"NiCp(NO)": {"spin": "singlet", "reacting_bonds": ["Ni–C 2.14 Å, order 0.35; summed over that group's 5 donor atoms, 1.74"], "charges_e": ["Ni +0.17"], "dipole_D": 1.14, "symmetry_number": 5}, "HCl": {"spin": "singlet", "reacting_bonds": ["H–Cl 1.28 Å, order 0.99"], "dipole_D": 1.26, "symmetry_number": 1}, "NiCl(NO)": {"spin": "singlet", "reacting_bonds": ["Ni–Cl 2.07 Å, order 1.08"], "charges_e": ["Ni +0.26"], "dipole_D": 3.34, "symmetry_number": 1}, "CpH": {"spin": "singlet", "reacting_bonds": ["H–C 1.11 Å, order 0.92"], "dipole_D": 0.49, "symmetry_number": 2}}, "reaction_enthalpy_at_298_K_kJ_mol": {"ωB97M-V": 35.8, "PW6B95-D3(BJ)": 43.9, "PBE0-D3(BJ)": 38.2, "r²SCAN-D4": 62.3, "range": "26.5 kJ/mol, 59% of their mean size", "signs": "agree"}, "of_which_zero_point_kJ_mol": 7.2, "reaction_entropy_at_298_K_J_mol_K": 36.0, "ωB97M-V_reaction_free_energy_at_1_bar_kJ_mol": {"100 °C": 22.5, "200 °C": 19.1, "300 °C": 15.8, "400 °C": 12.7}, "paths": [{"whole_spin": "singlet", "tries": 128, "path": "The lowest found. A lower one may exist.", "stages": [{"saddle_between": "the reactants' complex and the products' complex, by descents in DFT", "imaginary_mode_cm-1": "98i", "enthalpy_over_the_free_reactants_at_298_K_kJ_mol": {"ωB97M-V": 75.2, "PW6B95-D3(BJ)": 74.8, "PBE0-D3(BJ)": 61.1, "r²SCAN-D4": 75.0, "range": "14.1 kJ/mol, 20% of their mean size", "signs": "agree"}, "of_which_zero_point_kJ_mol": -2.5, "entropy_at_298_K_J_mol_K": -110.9, "parting": ["Ni–C 2.12 Å, order 0.40; summed over that group's 5 donor atoms, 1.09", "H–Cl 1.34 Å, order 0.79"], "forming": ["Ni–Cl 2.47 Å, order 0.33", "H–C 1.83 Å, order 0.14"], "charge_on_the_first_reactants_atoms_e": -0.06, "spin_on_them": -0.01, "structure_Å": "Ni 0.00 0.00 0.00; C 0.45 3.03 0.34; H 1.19 3.78 0.63; C 0.21 2.57 -0.98; H 0.78 2.85 -1.87; C -0.89 1.69 -0.96; H -1.41 1.30 -1.84; C -1.34 1.59 0.41; H -2.26 1.12 0.75; C -0.50 2.42 1.19; H -0.57 2.56 2.27; N -0.34 -1.66 -0.01; O -0.79 -2.72 0.10; Cl 2.30 0.53 0.71; H 1.71 1.74 0.62"}], "lowest_complexes_found": [{"what": "the products' complex", "enthalpy_over_the_free_reactants_at_298_K_kJ_mol": {"ωB97M-V": -11.8, "PW6B95-D3(BJ)": 0.1, "PBE0-D3(BJ)": -12.4, "r²SCAN-D4": -2.5, "range": "12.5 kJ/mol, of values near zero", "signs": "too near zero to tell"}, "entropy_at_298_K_J_mol_K": -100.1, "parting": ["Ni–C 2.12 Å, order 0.42; summed over that group's 5 donor atoms, 0.92", "H–Cl 2.82 Å, order 0.02"], "forming": ["Ni–Cl 2.15 Å, order 0.83", "H–C 1.10 Å, order 0.91"], "charge_on_the_first_reactants_atoms_e": 0.29, "spin_on_them": -0.05}]}], "rates": {"°C": [100, 200, 300, 400], "log10_rate_constant_cm3_per_molecule_and_s": {"ωB97M-V": [-22.8, -20.4, -18.8, -17.7], "PW6B95-D3(BJ)": [-22.7, -20.4, -18.8, -17.7], "PBE0-D3(BJ)": [-20.8, -18.9, -17.6, -16.6], "r²SCAN-D4": [-22.8, -20.4, -18.8, -17.7], "range": [2.0, 1.5, 1.2, 1.1]}, "ωB97M-V_log10_chance_per_collision": [-13.4, -11.1, -9.5, -8.5], "ωB97M-V_limited_at_300_°C_by": "a saddle", "ωB97M-V_tunnelling_factor_at_the_highest_saddle": [1.0, 1.0, 1.0, 1.0]}, "doubts": ["Some of these results are doubtful; see the notes after them."], "notes_on_the_results": {"doubts": ["NiCp(NO) mixes spins (⟨S²⟩ is 0.83 in ωB97M-V, for 0), so one determinant describes it poorly, and nothing was projected out.", "NiCl(NO) mixes spins (⟨S²⟩ is 0.90 in ωB97M-V, for 0), so one determinant describes it poorly, and nothing was projected out.", "The singlet saddle mixes spins (⟨S²⟩ is 0.94 in ωB97M-V, for 0), so one determinant describes it poorly, and nothing was projected out.", "A complex mixes spins (⟨S²⟩ is 0.80 in ωB97M-V, for 0), so one determinant describes it poorly, and nothing was projected out.", "On the potential the singlet saddle's descent towards the reactants stops in a strained form, about 63 kJ/mol over them. The way between the two wasn't sought, so the barrier may be higher.", "DFT didn't confirm the potential's lowest saddle for a stage of the singlet path, so the one given is from its next, which was up to 39 kJ/mol higher."]}, "run_times": ["search over shapes, conformers and spins, with the learned potential OrbMol-v2, 4 runs (2 to 13 atoms): 10 to 45 s each on 4 vCPUs (AMD EPYC).", "ωB97X-D3(BJ) relaxations and vibrations, and single points in four functionals, in PySCF (13 atoms): 882 s on 8 vCPUs (AMD EPYC).", "ωB97X-D3(BJ) relaxations and vibrations, and single points in four functionals, in PySCF, 2 runs (2 to 11 atoms): 8 to 154 s each on 4 vCPUs (AMD EPYC).", "ωB97X-D3(BJ) relaxations and vibrations, and single points in four functionals, in PySCF (4 atoms): 401 s on 16 vCPUs (Intel Xeon).", "search for a reaction's path, with the learned potential OrbMol-v2, 2 runs (15 atoms): 217 to 247 s each on 16 vCPUs (Intel Xeon).", "ωB97X-D3(BJ) saddle search and vibrations, and single points in four functionals, in PySCF (15 atoms): 22,356 s on 8 vCPUs (Intel Xeon).", "ωB97X-D3(BJ) relaxation of a complex, its vibrations, and single points in four functionals, in PySCF (15 atoms): 3,481 s on 8 vCPUs (Intel Xeon)."]}